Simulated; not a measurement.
{"series": "Selective deposition: Co(CO)₃(NO) [tricarbonyl(nitrosyl)cobalt] on a layer of aniline on each surface", "what_changes": "the surface", "about": "These values are gathered from the members' own records, and the series may have further members that aren't given here. A pair of members is compared in the methods that have both. The methods disagree on it if two put it in opposite orders, each by more than any stated margin, and it's otherwise too close to tell if one is within that margin. Signs are counted likewise. A percentage is null where the mean size is within the margin. Agreement between methods doesn't show that they're right.", "quantities": [{"quantity": "the whole precursor's adsorption energy on the full layer, in eV", "methods_and_checks": ["Plane-wave PAW DFT on slabs in the DFT code. Learned potentials proposed the structures, r²SCAN+rVV10 converged them, and any other method is a single point on those. Energies have no zero-point terms. Each member has the fastest of its searched reactions, by transition-state theory at 250 °C and 10 Pa, so the sort can change along the series. A product can fall back until its by-product leaves, or until a further step uses it up, which is assumed to take a second. An H atom that splits off an arriving molecule on a metal is assumed not to return. The layer is one packing in a small periodic cell, on an ideal slab, and a missing molecule repeats in every cell. A real layer has a range of gaps, and boundaries and dirt, and can spread aside to make room. A co-reactant can also change it, as by hydrolysing a silane's remaining ligands. So these numbers don't say whether a real film grows. No barrier in a layer has been checked against a measurement. Forty cases on layers were searched again, from another seed and with twice the effort. In r²SCAN+rVV10, 76 bound states moved by 0.06 eV on average (5% of the binding), and three were lower by 0.2 to 0.9 eV. 126 reactions' tops moved by 0.15 eV (13% of their mean distance from the gas's level): 12 were lower by 0.2 to 1.3 eV, and 14 higher by 0.2 to 1.0. So the fastest rate at 250 °C moved over a hundredfold on 17 of 75 faces. Both searches share their potentials and their rules for sites, and can miss the same path. These are calculated steps on ideal slabs, and no forecast of whether or where a film grows, even where the methods agree. A rule that we built on such steps called 22 of 50 published cases of selective deposition rightly (44%), where always saying “no selectivity” gets 25."], "members": [{"member": "bare Ru(0001)", "r²SCAN+rVV10": -4.29, "rev-vdW-DF2": -3.84, "optB88-vdW": -3.76}, {"member": "bare TiN(100)", "r²SCAN+rVV10": -0.31, "rev-vdW-DF2": -0.24, "optB88-vdW": -0.39}]}, {"quantity": "the energy of the fastest reaction's top on the full layer, from the reactants, in eV"}, {"quantity": "the whole precursor's adsorption energy on the layer with one molecule missing, in eV", "methods_and_checks": ["Plane-wave PAW DFT on slabs in the DFT code. Learned potentials proposed the structures, r²SCAN+rVV10 converged them, and any other method is a single point on those. Energies have no zero-point terms. Each member has the fastest of its searched reactions, by transition-state theory at 250 °C and 10 Pa, so the sort can change along the series. A product can fall back until its by-product leaves, or until a further step uses it up, which is assumed to take a second. An H atom that splits off an arriving molecule on a metal is assumed not to return. The layer is one packing in a small periodic cell, on an ideal slab, and a missing molecule repeats in every cell. A real layer has a range of gaps, and boundaries and dirt, and can spread aside to make room. A co-reactant can also change it, as by hydrolysing a silane's remaining ligands. So these numbers don't say whether a real film grows. No barrier in a layer has been checked against a measurement. Forty cases on layers were searched again, from another seed and with twice the effort. In r²SCAN+rVV10, 76 bound states moved by 0.06 eV on average (5% of the binding), and three were lower by 0.2 to 0.9 eV. 126 reactions' tops moved by 0.15 eV (13% of their mean distance from the gas's level): 12 were lower by 0.2 to 1.3 eV, and 14 higher by 0.2 to 1.0. So the fastest rate at 250 °C moved over a hundredfold on 17 of 75 faces. Both searches share their potentials and their rules for sites, and can miss the same path. These are calculated steps on ideal slabs, and no forecast of whether or where a film grows, even where the methods agree. A rule that we built on such steps called 22 of 50 published cases of selective deposition rightly (44%), where always saying “no selectivity” gets 25."], "members": [{"member": "bare Ru(0001)", "r²SCAN+rVV10": -4.34, "rev-vdW-DF2": -3.82, "optB88-vdW": -3.78}, {"member": "bare TiN(100)", "note": "It binds more strongly beyond a barrier to its entry.", "r²SCAN+rVV10": -0.53, "rev-vdW-DF2": -0.36, "optB88-vdW": -0.6}]}, {"quantity": "the energy of the fastest reaction's top on the layer with one molecule missing, from the reactants, in eV"}]}